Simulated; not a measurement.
{"formula": "TiMn5Rh6", "space_group": "Cmmm", "property": "orbital make-up of the electronic states", "method": {"name": "r²SCAN, with Löwdin's projections of the states", "program": "our DFT code", "known_error": "In our tests on 61 crystals, our DFT code and VASP agreed within 0.05 eV on a centre and 1 point on a share nine times in ten, but another choice of orbitals often changes a share by 10 to 60% of itself, and typically moves a centre by 0.1 eV, or by 0.3 for an early metal's d and 0.7 for a metal's p."}, "notes": ["Our DFT code projects the states on free atoms' orbitals, made orthogonal by Löwdin's method, and our own script averages over energy, so counts and shares are approximate.", "A shell's centre is the mean energy of the middle 80% of its filled states, over all its element's atoms, and its marks are the means around their 10% and 90% points. Its count includes its share of the bonds, so a formally empty shell has one too.", "Energies are from the Fermi level, and states are counted down to −12 eV, or −17 for Ti 3d. A shell may have gaps between its marks, so its centre is a mean and needn't be a level. Weight in a distant band can pull a mark far out, and the centre too.", "Densities of states are of both spins, and are converged to about 5%, except beside narrow peaks and in dips. Those at the Fermi level are averaged over about 0.1 eV, so beside a steep edge they take in its tail.", "The rest of the states lies in shells that aren't named, such as most elements' outer s, or in no orbital, as between the atoms. Most metals' empty p shells aren't projected on, so their neighbours' counts and shares take in part of that weight.", "The remaining notes are on the crystal's structure and ground state.", "r²SCAN can give a metal moments that are too large, or that the real one lacks, and can choose the wrong order.", "r²SCAN's large moments on Mn made several metals' volumes over 5% too large in our tests."], "values": {"filled_shells": {"Ti 3d": {"electrons_per_atom": 2.7, "centre_eV": -2.61, "lower_mark_eV": -4.5, "upper_mark_eV": -0.6}, "Mn 3d": {"electrons_per_atom": 5.5, "centre_eV": -2.57, "lower_mark_eV": -4.5, "upper_mark_eV": -0.8}, "Rh 4d": {"electrons_per_atom": 8.4, "centre_eV": -2.57, "lower_mark_eV": -4.5, "upper_mark_eV": -0.8}}, "states_at_the_fermi_level_per_eV_per_atom": 0.55, "mean_states_per_eV_per_atom_in_ranges_from_the_fermi_level": {"−1.5 to 0 eV": 1.27, "−0.3 to 0 eV": 0.75, "0 to 0.3 eV": 0.39, "0 to 1.5 eV": 0.39}, "shares_at_the_fermi_level_percent": {"Rh 4d": 47, "Mn 3d": 31, "Ti 3d": 3, "the rest": 18}, "states_at_the_fermi_level_per_eV_per_atom_of_its_element": {"Ti 3d": 0.22, "Mn 3d": 0.41, "Rh 4d": 0.52}}, "structure": {"cell": {"a": 4.293, "b": 12.898, "c": 6.09}, "sites": [["Ti", "2a", 0, 0, 0], ["Mn", "2d", 0, 0, 0.5], ["Mn", "4i", 0, 0.3308, 0], ["Mn", "4j", 0, 0.3341, 0.5], ["Rh", "4l", 0, 0.5, 0.2448], ["Rh", "8n", 0, 0.1653, 0.2482]], "relaxed_in": "r²SCAN", "starting_structure": "a guess, made by putting other elements into another crystal's structure, and relaxing or resizing it with learned potentials"}, "ground_state": {"method": "r²SCAN", "program": "our DFT code", "energy_above_hull_meV_per_atom": 0, "magnetic_order": "ferromagnetic"}, "notes_on_the_results": {"notes": ["Within 1.5 eV of the Fermi level the density of states, per eV and atom and averaged over about 0.1 eV, is highest (2.28) at the lower end of that range. Within 1.5 eV of the Fermi level it is lowest (0.15) at +0.65 eV."]}, "run_times": {"this_property": ["Our DFT code, r²SCAN single point with density of states (12 atoms, 486 k-points, 2,816-point k-mesh for the density of states, spin-polarised): 88 s on 16 vCPUs (AMD EPYC)."]}}